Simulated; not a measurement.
{"series": "Wet etching by OH⁻, with 3 further water molecules: Si(OH)₂R–NHSiH₃", "what_changes": "the group R on the centre", "about": "These values are gathered from the members' own records, and the series may have further members that aren't given here. A pair of members is compared in the methods that have both. The methods disagree on it if two put it in opposite orders, each by more than any stated margin, and it's otherwise too close to tell if one is within that margin. Signs are counted likewise. A percentage is null where the mean size is within the margin. Agreement between methods doesn't show that they're right.", "quantities": [{"quantity": "the free-energy barrier at 25 °C, in kJ/mol, as the largest rise from the separate reactants, their complex or an intermediate", "methods_and_checks": ["Each cluster is a free molecule, whose name gives the bond that breaks after a dash, or as atoms 1 and 2 of its SMILES, and one step's rate isn't a film's etch rate. The functionals' values are def2-TZVPD single points by PySCF 2.15.1, in SMD water unless another continuum is named, on B3LYP-D4's structures, which a learned potential proposed, and with B3LYP-D4's vibrations. Any CCSD(T) is Psi4 1.11's DLPNO, with MP2's correction to the basis limit and ωB97M-V's solvation. The separate reactants are the cluster alone, and the etchant with its waters, each at 1 mol/L but for water, which is pure. Every method's barrier is along the path whose top is the lowest found by ωB97M-V, though it may start from a minimum beside that path, and every method's highest free energy is on that same path, which needn't be the lowest by the other methods. These calculations missed their check against measurements. ωB97M-V's barriers are 13 kJ/mol (17%) off on average for molecules in water, and order 49 of 53 clearly different pairs rightly, but its differences are about as far off as the measured ones are large. Against films' etch rates it's 27 kJ/mol (30%) off for Si, Ge and their compounds, and 44 (54%) too low for metals' oxides. It orders only 24 of 35 clear pairs of films rightly, and wrongly makes nitride faster than silica in dilute HF, and Ge slower than Si in H₂O₂.", "Water's own path also runs in such a bath, so a barrier above water's doesn't mean that this etchant slows the step."], "members": [{"member": "SiH(OH)₂–NHSiH₃", "note": "Associative.", "ωB97M-V": 48.0, "PBE0-D3(BJ)": 50.5, "r²SCAN-D4": 47.6, "LC-ωPBE-D3(BJ)": 45.6, "CCSD(T)": 52.8, "ωB97M-V in C-PCM": 47.5}, {"member": "Si(CH₃)(OH)₂–NHSiH₃", "note": "Associative.", "ωB97M-V": 67.7, "PBE0-D3(BJ)": 67.3, "r²SCAN-D4": 57.0, "LC-ωPBE-D3(BJ)": 71.9, "CCSD(T)": 70.2, "ωB97M-V in C-PCM": 67.7}, {"member": "Si(CH₂SiH₃)(OH)₂–NHSiH₃", "note": "Associative.", "ωB97M-V": 73.3, "PBE0-D3(BJ)": 74.3, "r²SCAN-D4": 66.7, "LC-ωPBE-D3(BJ)": 74.0, "ωB97M-V in C-PCM": 71.2}, {"member": "SiCl(OH)₂–NHSiH₃", "note": "Associative. Its record lists a doubt.", "ωB97M-V": 76.3, "PBE0-D3(BJ)": 66.9, "r²SCAN-D4": 62.5, "LC-ωPBE-D3(BJ)": 68.2, "CCSD(T)": 78.0, "ωB97M-V in C-PCM": 77.5}, {"member": "Si(OPO(OH)₂)(OH)₂–NHSiH₃", "note": "Associative.", "ωB97M-V": 57.6, "PBE0-D3(BJ)": 62.4, "r²SCAN-D4": 58.6, "LC-ωPBE-D3(BJ)": 54.2, "ωB97M-V in C-PCM": 72.9}, {"member": "Si(OSi(OH)₃)(OH)₂–NHSiH₃", "note": "Associative.", "ωB97M-V": 59.3, "PBE0-D3(BJ)": 59.9, "r²SCAN-D4": 51.9, "LC-ωPBE-D3(BJ)": 59.4, "ωB97M-V in C-PCM": 55.1}], "agreement": {"margin": 4.0, "all methods": {"on_each_member's_sign": {"agree": 6, "disagree": 0}, "on_each_pair's_order": {"agree": 8, "disagree": 3, "too_close_to_tell": 4}}, "PBE0-D3(BJ) against ωB97M-V": {"on_each_member's_sign": {"agree": 6, "disagree": 0}, "on_each_pair's_order": {"agree": 12, "disagree": 0, "too_close_to_tell": 3}, "mean_difference": -0.15, "mean_absolute_difference_as_percent_of_the_mean_size": 4.9, "mean_absolute_difference_in_changes_between_members_as_percent_of_their_mean_size": 40.7}, "r²SCAN-D4 against ωB97M-V": {"on_each_member's_sign": {"agree": 6, "disagree": 0}, "on_each_pair's_order": {"agree": 11, "disagree": 0, "too_close_to_tell": 4}, "mean_difference": -6.32, "mean_absolute_difference_as_percent_of_the_mean_size": 10.4, "mean_absolute_difference_in_changes_between_members_as_percent_of_their_mean_size": 53.7}, "LC-ωPBE-D3(BJ) against ωB97M-V": {"on_each_member's_sign": {"agree": 6, "disagree": 0}, "on_each_pair's_order": {"agree": 11, "disagree": 0, "too_close_to_tell": 4}, "mean_difference": -1.48, "mean_absolute_difference_as_percent_of_the_mean_size": 4.9, "mean_absolute_difference_in_changes_between_members_as_percent_of_their_mean_size": 38.7}, "ωB97M-V in C-PCM against ωB97M-V": {"on_each_member's_sign": {"agree": 6, "disagree": 0}, "on_each_pair's_order": {"agree": 10, "disagree": 1, "too_close_to_tell": 4}, "mean_difference": 1.62, "mean_absolute_difference_as_percent_of_the_mean_size": 6.1, "mean_absolute_difference_in_changes_between_members_as_percent_of_their_mean_size": 54.8}, "CCSD(T) against ωB97M-V": {"on_each_member's_sign": {"agree": 3, "disagree": 0}, "on_each_pair's_order": {"agree": 3, "disagree": 0}, "mean_difference": 3.0, "mean_absolute_difference_as_percent_of_the_mean_size": 4.7, "mean_absolute_difference_in_changes_between_members_as_percent_of_their_mean_size": 11.0}}}, {"quantity": "the path's highest free energy above the separate reactants at 25 °C, in kJ/mol", "methods_and_checks": ["Each cluster is a free molecule, whose name gives the bond that breaks after a dash, or as atoms 1 and 2 of its SMILES, and one step's rate isn't a film's etch rate. The functionals' values are def2-TZVPD single points by PySCF 2.15.1, in SMD water unless another continuum is named, on B3LYP-D4's structures, which a learned potential proposed, and with B3LYP-D4's vibrations. Any CCSD(T) is Psi4 1.11's DLPNO, with MP2's correction to the basis limit and ωB97M-V's solvation. The separate reactants are the cluster alone, and the etchant with its waters, each at 1 mol/L but for water, which is pure. Every method's barrier is along the path whose top is the lowest found by ωB97M-V, though it may start from a minimum beside that path, and every method's highest free energy is on that same path, which needn't be the lowest by the other methods. These calculations missed their check against measurements. ωB97M-V's barriers are 13 kJ/mol (17%) off on average for molecules in water, and order 49 of 53 clearly different pairs rightly, but its differences are about as far off as the measured ones are large. Against films' etch rates it's 27 kJ/mol (30%) off for Si, Ge and their compounds, and 44 (54%) too low for metals' oxides. It orders only 24 of 35 clear pairs of films rightly, and wrongly makes nitride faster than silica in dilute HF, and Ge slower than Si in H₂O₂.", "Water's own path also runs in such a bath, so a barrier above water's doesn't mean that this etchant slows the step."], "members": [{"member": "SiH(OH)₂–NHSiH₃", "ωB97M-V": 42.7, "PBE0-D3(BJ)": 42.0, "r²SCAN-D4": 35.1, "LC-ωPBE-D3(BJ)": 45.6, "CCSD(T)": 48.7, "ωB97M-V in C-PCM": 39.8}, {"member": "Si(CH₃)(OH)₂–NHSiH₃", "ωB97M-V": 67.7, "PBE0-D3(BJ)": 67.3, "r²SCAN-D4": 57.0, "LC-ωPBE-D3(BJ)": 71.9, "CCSD(T)": 70.2, "ωB97M-V in C-PCM": 67.7}, {"member": "Si(CH₂SiH₃)(OH)₂–NHSiH₃", "ωB97M-V": 62.9, "PBE0-D3(BJ)": 62.7, "r²SCAN-D4": 52.1, "LC-ωPBE-D3(BJ)": 67.2, "ωB97M-V in C-PCM": 61.3}, {"member": "SiCl(OH)₂–NHSiH₃", "ωB97M-V": 45.4, "PBE0-D3(BJ)": 43.2, "r²SCAN-D4": 35.7, "LC-ωPBE-D3(BJ)": 47.9, "CCSD(T)": 47.0, "ωB97M-V in C-PCM": 42.1}, {"member": "Si(OPO(OH)₂)(OH)₂–NHSiH₃", "ωB97M-V": -34.1, "PBE0-D3(BJ)": -33.2, "r²SCAN-D4": -39.2, "LC-ωPBE-D3(BJ)": -32.7, "ωB97M-V in C-PCM": -24.0}, {"member": "Si(OSi(OH)₃)(OH)₂–NHSiH₃", "ωB97M-V": 31.6, "PBE0-D3(BJ)": 28.8, "r²SCAN-D4": 16.2, "LC-ωPBE-D3(BJ)": 36.3, "ωB97M-V in C-PCM": 21.1}], "agreement": {"margin": 4.0, "all methods": {"on_each_member's_sign": {"agree": 6, "disagree": 0}, "on_each_pair's_order": {"agree": 14, "disagree": 0, "too_close_to_tell": 1}}, "PBE0-D3(BJ) against ωB97M-V": {"on_each_member's_sign": {"agree": 6, "disagree": 0}, "on_each_pair's_order": {"agree": 14, "disagree": 0, "too_close_to_tell": 1}, "mean_difference": -0.9, "mean_absolute_difference_as_percent_of_the_mean_size": 2.5, "mean_absolute_difference_in_changes_between_members_as_percent_of_their_mean_size": 4.1}, "r²SCAN-D4 against ωB97M-V": {"on_each_member's_sign": {"agree": 6, "disagree": 0}, "on_each_pair's_order": {"agree": 14, "disagree": 0, "too_close_to_tell": 1}, "mean_difference": -9.88, "mean_absolute_difference_as_percent_of_the_mean_size": 20.9, "mean_absolute_difference_in_changes_between_members_as_percent_of_their_mean_size": 10.3}, "LC-ωPBE-D3(BJ) against ωB97M-V": {"on_each_member's_sign": {"agree": 6, "disagree": 0}, "on_each_pair's_order": {"agree": 14, "disagree": 0, "too_close_to_tell": 1}, "mean_difference": 3.33, "mean_absolute_difference_as_percent_of_the_mean_size": 7.0, "mean_absolute_difference_in_changes_between_members_as_percent_of_their_mean_size": 3.8}, "ωB97M-V in C-PCM against ωB97M-V": {"on_each_member's_sign": {"agree": 6, "disagree": 0}, "on_each_pair's_order": {"agree": 14, "disagree": 0, "too_close_to_tell": 1}, "mean_difference": -1.37, "mean_absolute_difference_as_percent_of_the_mean_size": 10.0, "mean_absolute_difference_in_changes_between_members_as_percent_of_their_mean_size": 18.9}, "CCSD(T) against ωB97M-V": {"on_each_member's_sign": {"agree": 3, "disagree": 0}, "on_each_pair's_order": {"agree": 2, "disagree": 0, "too_close_to_tell": 1}, "mean_difference": 3.37, "mean_absolute_difference_as_percent_of_the_mean_size": 6.5, "mean_absolute_difference_in_changes_between_members_as_percent_of_their_mean_size": 17.6}}}]}